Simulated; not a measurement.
{"title": "Diffusion of I through C49 TiSi₂, as an interstitial", "series": ["I in silicides, between the sites", "Light impurities in C49 TiSi₂, between the sites"], "method": "Plane-wave PAW DFT in VASP 6.6.1, in a neutral periodic cell of the ideal crystal, of fixed size, with no spin–orbit coupling. The supercells have no spin, though PBEsol tested the guest's main structures for a moment. The learned potentials PET-OMat-S 1.0 and PET-MAD-S 1.6 proposed structures and shaped the optimiser's steps, and give none of the values. r²SCAN relaxed them with quicker settings: a coarse 2×2×2 k-mesh, a smearing of 0.2 eV, a cutoff of 400 eV, and softer PAW datasets, some with fewer semicore shells. Those also gave the guest's force constants, by central differences with the host held still. Its final energies are single points at 500 eV, with the recommended or harder datasets, on a 5×5×5 mesh in the coarse mesh's density (Harris's energy), extrapolated from a smearing of 0.1 eV to none. For those each structure was given any symmetry that it had within 0.1 Å, and stretched to those datasets' lattice, which was relaxed at 800 eV. r²SCAN+rVV10, PBEsol and RPBE gave single points at those structures on the coarse mesh, stretched to each one's own lattice (for r²SCAN+rVV10 only to first order, by the pressure), and take r²SCAN's correction for the mesh and its force constants. Each relaxed its own gases and elements.", "search": "Between them the potentials found 49 forms and tried 270 paths. r²SCAN's runs on those that could matter numbered 95 for single points, 5 for relaxations and 4 for searches for saddles. Each new saddle that converged was followed down to its ends. Twenty random cases were searched again, harder and from another seed but with the same potentials. They gave no path that was over 0.02 eV (1%) lower. The guest may push out a host atom that stays near, but the crystal has no other defect. In a real film, grain boundaries are often much faster than the lattice.", "definitions": "A migration barrier is the highest saddle of the lowest path found on which the guest can travel without end in those directions, over its lowest form. Directions are on the conventional cell's three axes. The diffusivity is a lone interstitial's, from harmonic transition-state theory for each hop found, summed over the crystal's network of them. It counts only the guest's own vibrations, and leaves out the host's, tunnelling, recrossing, expansion, melting and changes of phase. The theory fails where a barrier is under a few kT, and an error of 0.1 eV is 0.75 decades at 400 °C. The activation energy and D₀ are those of the tangent to ln D against 1/kT. The permeability is the interstitials' steady flux times a film's thickness, with 1 bar of each named gas on one side and no guest on the other. It assumes a dilute solution, surfaces in equilibrium with the gases, and that no compound of the guest forms, so under a reactive gas it's only a coefficient, to be scaled down to the guest's real activity. A relaxation volume is the defect's swelling of the crystal at a fixed shape: the rise in the cell's pressure times its volume, over the bulk modulus for an even scaling of the perfect crystal. A free crystal's can differ much where the crystal is anisotropic or its atoms shift under pressure, and a small one even in sign. The strain energy is roughly what the even swelling would release, and hasn't been taken off.", "known_errors": "We found no sound measurement for this sort of guest and host, so these values are unchecked. In tests, a still finer mesh moved barriers by up to 0.04 eV (3%) in eight cases, harder datasets at 600 eV by up to 0.01 eV (1%) in six, and a self-consistent density by as much in five. The fine mesh's own correction can be 0.2 eV (about 10%), so the path that the coarse one chose may not be quite the lowest. The cell's size wasn't tested. Relaxation volumes come from the coarse mesh, and were up to 12% off for five interstitials, and probably about 20% for copper's vacancy, though one doubtful test gave 50%. A hop that seemed to lie well under the highest had only one single point, which can miss its top.", "doubts": ["Some of these results are doubtful; see the notes after them."], "host": {"name": "C49 TiSi₂", "structure": "ZrSi₂ type (C49)", "space_group": "Cmcm (63)", "r²SCAN lattice constants, Å": [3.53, 13.537, 3.567], "r²SCAN bulk modulus, under a uniform stretch with no relaxation, GPa": 145, "supercell": "120 sites, about 13 Å or more from their images", "formation energy, eV per atom": {"r²SCAN": -0.54, "r²SCAN+rVV10": -0.57, "PBEsol": -0.67, "RPBE": -0.52}, "r²SCAN mean Bader charges, e": {"Ti": 1.23, "Si": -0.61}}, "traps": "In r²SCAN, the Si vacancy binds this guest by 5.19 eV. In r²SCAN, the Ti vacancy binds this guest by 3.16 eV. That vacancy isn't a plain one: with the guest a host atom takes another element's site. With vacancies in equilibrium, r²SCAN has at most about 10^-33 of the guests as interstitials at 400 °C. So a measured diffusivity would be that much lower, unless the guest moves faster with vacancies, which wasn't calculated. Such traps lower the effective diffusivity, but not the steady permeation by interstitials.", "values": {"migration barrier within the (0 1 0) plane, eV": {"static": {"r²SCAN": 2.34, "r²SCAN+rVV10": 2.39, "PBEsol": 2.34, "RPBE": 2.11}, "with zero-point energies": {"r²SCAN": 2.33, "r²SCAN+rVV10": 2.38, "PBEsol": 2.33, "RPBE": 2.1}}, "migration barrier in all three dimensions, eV": {"static": {"r²SCAN": 3.32, "r²SCAN+rVV10": 3.39, "PBEsol": 3.03, "RPBE": 2.88}, "with zero-point energies": {"r²SCAN": 3.32, "r²SCAN+rVV10": 3.39, "PBEsol": 3.02, "RPBE": 2.88}}, "agreement": "r²SCAN, r²SCAN+rVV10, PBEsol and RPBE put the lowest static barrier from 2.11 to 2.39 eV, a spread of 12% of r²SCAN's value.", "diffusivity in the fastest direction": {"direction, in r²SCAN at 400 °C": "along [0 0 1]", "log₁₀ D, with D in m²/s": {"100 °C": {"r²SCAN": -38.4, "r²SCAN+rVV10": -39.1, "PBEsol": -38.5, "RPBE": -35.3}, "400 °C": {"r²SCAN": -24.4, "r²SCAN+rVV10": -24.8, "PBEsol": -24.4, "RPBE": -22.6}, "800 °C": {"r²SCAN": -17.9, "r²SCAN+rVV10": -18.1, "PBEsol": -17.9, "RPBE": -16.8}}, "activation energy at 400 °C, eV": {"r²SCAN": 2.34, "r²SCAN+rVV10": 2.39, "PBEsol": 2.34, "RPBE": 2.11}, "log₁₀ D₀ at 400 °C, with D₀ in m²/s": {"r²SCAN": -6.9, "r²SCAN+rVV10": -6.9, "PBEsol": -6.9, "RPBE": -6.9}}, "diffusivity in the slowest direction": {"direction, in r²SCAN at 400 °C": "along [0 1 0]", "log₁₀ D, with D in m²/s": {"100 °C": {"r²SCAN": -51.2, "r²SCAN+rVV10": -52.1, "PBEsol": -47.2, "RPBE": -45.2}, "400 °C": {"r²SCAN": -31.2, "r²SCAN+rVV10": -31.7, "PBEsol": -29.0, "RPBE": -27.9}, "800 °C": {"r²SCAN": -21.9, "r²SCAN+rVV10": -22.3, "PBEsol": -20.6, "RPBE": -19.9}}, "activation energy at 400 °C, eV": {"r²SCAN": 3.32, "r²SCAN+rVV10": 3.39, "PBEsol": 3.02, "RPBE": 2.88}, "log₁₀ D₀ at 400 °C, with D₀ in m²/s": {"r²SCAN": -6.4, "r²SCAN+rVV10": -6.3, "PBEsol": -6.4, "RPBE": -6.3}}, "log₁₀ of the permeability in the fastest direction, in atoms m⁻¹ s⁻¹": {"under I₂": {"100 °C": {"r²SCAN": -133.0, "r²SCAN+rVV10": -131.4, "PBEsol": -127.3, "RPBE": -126.8}, "400 °C": {"r²SCAN": -66.2, "r²SCAN+rVV10": -65.3, "PBEsol": -63.1, "RPBE": -62.8}, "800 °C": {"r²SCAN": -35.2, "r²SCAN+rVV10": -34.6, "PBEsol": -33.2, "RPBE": -33.0}}, "under HI and H₂": {"100 °C": {"r²SCAN": -134.7, "r²SCAN+rVV10": -133.0, "PBEsol": -129.1, "RPBE": -128.0}, "400 °C": {"r²SCAN": -67.4, "r²SCAN+rVV10": -66.4, "PBEsol": -64.3, "RPBE": -63.7}, "800 °C": {"r²SCAN": -36.1, "r²SCAN+rVV10": -35.4, "PBEsol": -34.1, "RPBE": -33.7}}}}, "the lowest form, in r²SCAN": {"form": "The guest is on a site of Si, 0.12 Å from its centre. Site with no atom of its own within 0.7 Å: Si (2.3 Å from the guest). An atom of Si (3.0 Å from the guest) lies off the sites, or shares one. An atom of Si (4.0 Å from the guest) lies off the sites, or shares one.", "guest's nearest atoms' distances, Å": {"Ti": [2.72, 2.72, 2.72, 2.72, 2.8, 2.8], "Si": [2.83, 2.95, 3.28, 3.32, 3.32, 3.35, 3.35, 3.51, 3.51]}, "guest's Bader charge, e": -0.72, "guest's Bader volume, Å³": 23.7, "quanta of the guest's vibrations, meV": [18, 19, 21], "relaxation volume, Å³": 33.8, "strain energy of the fixed cell, eV": 0.3, "atoms around the guest (x y z from it, Å)": "Ti 1.80 -0.88 1.83; Ti -1.80 -0.88 1.83; Ti 1.80 -0.81 -1.88; Ti -1.80 -0.81 -1.88; Ti -1.73 2.20 -0.06; Ti 1.73 2.20 -0.06; Si 0.00 2.04 -1.96; Si 0.00 2.35 1.79; Si 0.00 -2.91 1.51; Si -1.81 -2.78 -0.09; Si 1.81 -2.78 -0.09; Si 0.00 -2.78 -1.87; Si 0.00 0.41 3.32"}, "the highest saddle for travel within the (0 1 0) plane, in r²SCAN": {"on a hop in which": "the guest moves 2.12 Å, an atom of Si moves 2.07 Å and an atom of Si moves 2.07 Å", "form": "The guest lies 1.25 Å from the nearest site, which is one of Si. Sites with no atom of their own within 0.7 Å: Si (1.3 Å from the guest), Si (1.3 Å from the guest). An atom of Si (2.7 Å from the guest) lies off the sites, or shares one. An atom of Si (2.7 Å from the guest) lies off the sites, or shares one.", "guest's nearest atoms' distances, Å": {"Ti": [2.57, 2.57], "Si": [2.68, 2.68, 2.92, 2.92, 2.99, 2.99, 3.02, 3.02]}, "guest's Bader charge, e": -0.57, "guest's Bader volume, Å³": 22.8, "quanta of the guest's vibrations across the path, meV": [15, 28], "relaxation volume, Å³": 41.2, "strain energy of the fixed cell, eV": 0.45, "atoms around the guest (x y z from it, Å)": "Ti 1.03 -2.16 0.93; Ti -1.03 2.16 -0.93; Si -2.42 0.73 0.89; Si 2.42 -0.73 -0.89; Si -0.91 0.00 -2.77; Si 0.91 0.00 2.77; Si 0.88 2.71 0.91; Si -0.88 -2.71 -0.91; Si -2.78 -0.07 -1.18; Si 2.78 0.07 1.18; Ti 2.70 1.94 -0.86; Ti -2.70 -1.94 0.86; Ti 0.93 -2.02 -2.70; Ti -0.93 2.02 2.70"}, "the highest saddle for travel in all three dimensions, in r²SCAN": {"on a hop in which": "the guest moves 2.45 Å, an atom of Si moves 2.21 Å and an atom of Si moves 1.42 Å", "form": "The guest lies 1.56 Å from the nearest site, which is one of Si. Sites with no atom of their own within 0.7 Å: Si (1.6 Å from the guest), Si (1.7 Å from the guest). An atom of Si (2.4 Å from the guest) lies off the sites, or shares one. An atom of Si (2.5 Å from the guest) lies off the sites, or shares one.", "guest's nearest atoms' distances, Å": {"Ti": [2.4, 2.48], "Si": [2.44, 2.47, 2.7, 2.77, 3.01]}, "guest's Bader charge, e": -0.82, "guest's Bader volume, Å³": 21.9, "quanta of the guest's vibrations across the path, meV": [22, 32], "relaxation volume, Å³": 49.9, "strain energy of the fixed cell, eV": 0.66, "atoms around the guest (x y z from it, Å)": "Ti -0.69 -0.69 2.19; Si -0.56 2.05 -1.21; Si 2.27 -0.95 -0.14; Ti -0.67 -0.55 -2.33; Si -2.38 -1.27 -0.12; Si 1.34 1.52 1.89; Si 1.44 1.48 -2.19; Si -2.30 1.45 1.70; Si 1.23 -2.54 1.65; Si 2.98 1.36 -0.12; Ti -0.54 -3.32 -0.13; Si 1.22 -2.53 -1.90"}, "path": {"about": "These hops can be repeated without end, with any steps between forms that differ by under 0.35 Å, which are taken to have no barrier and aren't listed. Energies here are r²SCAN's with the quicker settings, which can be 0.1 eV or more off, over form A, which is the lowest. A form with no energy wasn't fully relaxed in DFT, and its shape may be a learned potential's. A is in none of these hops, so the barrier includes their forms' height over it, and reaching them from A may cost more.", "forms": {"A": {"energy, eV": 0.0, "form": "The guest is on a site of Si, 0.12 Å from its centre. Site with no atom of its own within 0.7 Å: Si (2.3 Å from the guest). An atom of Si (3.0 Å from the guest) lies off the sites, or shares one. An atom of Si (4.0 Å from the guest) lies off the sites, or shares one.", "guest's nearest atoms' distances, Å": {"Ti": [2.72, 2.72, 2.72, 2.72, 2.8, 2.8], "Si": [2.83, 2.95, 3.28, 3.32, 3.32, 3.35, 3.35, 3.51, 3.51]}}, "B": {"energy, eV": null, "form": "The guest is on a site of Si, 0.08 Å from its centre. An atom of Si (3.9 Å from the guest) lies off the sites, or shares one.", "guest's nearest atoms' distances, Å": {"Ti": [2.72, 2.72, 2.73, 2.74], "Si": [2.74, 2.74, 2.77, 2.78, 3.17, 3.18, 3.2, 3.27, 3.53]}}, "C": {"energy, eV": null, "form": "The guest is on a site of Si, 0.08 Å from its centre. An atom of Si (3.9 Å from the guest) lies off the sites, or shares one.", "guest's nearest atoms' distances, Å": {"Ti": [2.72, 2.72, 2.73, 2.73], "Si": [2.74, 2.74, 2.77, 2.79, 3.16, 3.18, 3.23, 3.24, 3.48]}}, "D": {"energy, eV": 0.96, "form": "The guest is on a site of Si, 0.31 Å from its centre. Site with no atom of its own within 0.7 Å: Si (3.8 Å from the guest). An atom of Si (2.6 Å from the guest) lies off the sites, or shares one. An atom of Si (4.5 Å from the guest) lies off the sites, or shares one.", "guest's nearest atoms' distances, Å": {"Ti": [2.59, 2.75, 2.75, 2.81], "Si": [2.6, 2.61, 2.61, 3.0, 3.0, 3.11, 3.18, 3.18, 3.28]}}}, "hops": [{"from": "B", "to": "C", "top, eV": null, "note": "No saddle was shown to join these forms. The path is a learned potential's or a straight one, which DFT checked only by single points."}, {"from": "C", "to": "D", "top, eV": null, "note": "No saddle was shown to join these forms. The path is a learned potential's or a straight one, which DFT checked only by single points."}, {"from": "D", "to": "D", "in which": "the guest moves 2.12 Å, an atom of Si moves 2.07 Å and an atom of Si moves 2.07 Å", "top, eV": 2.33}, {"from": "D", "to": "C", "top, eV": null, "note": "No saddle was shown to join these forms. The path is a learned potential's or a straight one, which DFT checked only by single points."}, {"from": "C", "to": "B", "top, eV": null, "note": "No saddle was shown to join these forms. The path is a learned potential's or a straight one, which DFT checked only by single points."}]}, "notes_on_the_results": {"doubts": ["In the lowest interstitial at least one of the host's atoms has left its own site, which may take a high barrier. The values assume that such an atom stays near, though it may go off altogether and leave the guest with a vacancy.", "The fixed cell holds 0.30 eV of strain with the lowest interstitial, and in a larger one its energy would probably be lower by half of that or more.", "The fixed cell holds 0.45 eV of strain with the highest saddle, and in a larger one its energy would probably be lower by half of that or more.", "The fixed cell holds 0.66 eV of strain with the highest saddle of a further direction, and in a larger one its energy would probably be lower by half of that or more."]}, "run_times": ["a perfect crystal, relaxed in r²SCAN in VASP, 4 runs (2 to 6 atoms): 74 to 1,802 s each on 32 vCPUs (AMD EPYC, Intel Xeon).", "a perfect crystal, relaxed in PBEsol in VASP, 3 runs (2 to 6 atoms): 35 to 1,110 s each on 32 vCPUs (AMD EPYC).", "a perfect crystal, relaxed in RPBE in VASP, 3 runs (2 to 6 atoms): 33 to 1,062 s each on 32 vCPUs (AMD EPYC, Intel Xeon).", "a perfect crystal, relaxed in r²SCAN+rVV10 in VASP, 3 runs (2 to 6 atoms): 77 to 1,292 s each on 32 vCPUs (AMD EPYC, Intel Xeon).", "a reference gas, relaxed in r²SCAN in VASP, with its vibrations, 3 runs (2 atoms): 191 to 381 s each on 16 vCPUs (AMD EPYC, Intel Xeon).", "a reference gas, relaxed in PBEsol in VASP, with its vibrations, 3 runs (2 atoms): 65 to 195 s each on 16 vCPUs (AMD EPYC).", "a reference gas, relaxed in RPBE in VASP, with its vibrations, 3 runs (2 atoms): 65 to 102 s each on 16 vCPUs (AMD EPYC).", "a reference gas, relaxed in r²SCAN+rVV10 in VASP, with its vibrations, 3 runs (2 atoms): 435 to 550 s each on 16 vCPUs (AMD EPYC, Intel Xeon).", "single points in r²SCAN and r²SCAN+rVV10 in VASP, with Bader charges by critic2, and r²SCAN's levels on the fine mesh, 6 runs (120 to 121 atoms): 3,893 to 8,221 s each on 32 vCPUs (AMD EPYC, Intel Xeon).", "a PBEsol single point in VASP, on the coarse mesh, 6 runs (120 to 121 atoms): 617 to 867 s each on 16 vCPUs (AMD EPYC, Intel Xeon).", "a RPBE single point in VASP, on the coarse mesh, 6 runs (120 to 121 atoms): 648 to 1,074 s each on 16 vCPUs (AMD EPYC, Intel Xeon).", "a search for forms and paths with the learned potential PET-OMat-S 1.0, which only proposes structures (121 atoms): 1,771 s on 8 vCPUs (AMD EPYC).", "a search for forms and paths with the learned potential PET-MAD-S 1.6, which only proposes structures (121 atoms): 1,585 s on 8 vCPUs (Intel Xeon).", "the choice of the next runs, with any further paths from the learned potential PET-OMat-S 1.0, 19 runs: 2 to 9 s each on 4 vCPUs (AMD EPYC, Intel Xeon).", "a r²SCAN single point in VASP, to screen a proposed structure, 95 runs (121 atoms): 607 to 2,041 s each on 16 vCPUs (AMD EPYC, Intel Xeon).", "a r²SCAN relaxation in VASP, with the guest's force constants, 5 runs (121 atoms): 1,501 to 2,430 s each on 32 vCPUs (AMD EPYC, Intel Xeon).", "a r²SCAN search for a saddle in VASP, with the guest's force constants and a descent to its ends, 4 runs (121 atoms): 4,015 to 9,436 s each on 32 vCPUs (AMD EPYC, Intel Xeon).", "PBEsol single points in VASP, with and without spin, 2 runs (121 atoms): 1,889 to 3,542 s each on 16 vCPUs (AMD EPYC)."]}